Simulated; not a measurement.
{"material": "F-43m BP(110) on P2₁/c Bi₂O₃(11-1)", "family": "junctions of semiconductors and insulators", "design": {"substrate": "Bi2O3", "film": "BP", "fit": 1}, "method": "One abrupt interface between two stoichiometric slabs in vacuum, at 0 K, with the film strained to the substrate. Indices are on the axes of each space group's standard setting. Each crystal was relaxed beforehand in r²SCAN+rVV10 in VASP. The learned potential PET-MAD ranked its faces and endings, and with D3 chose the arrangement, and but for magnetic metals and some other magnets set the film's thinning and inner displacements and each slab's far face, which DFT holds as they are. r²SCAN+rVV10 in our DFT code (PAW, 480 eV, dipole correction) relaxed up to 6 Å on each side of the interface, and the same atoms of each slab alone, for up to three pairs of endings. The values are those of the pair with the highest work of separation less the cost of its two cuts, which is the potential's less what the bare slabs gain in DFT. Band edges are those of the unstrained bulk crystals in HSE06, plus any spin–orbit shift, lined up by the atoms' potentials in each slab's middle, and followed to the interface along any field there. The spin–orbit shifts of Bi₂O₃ are HSE06's own, on that build. They're how far the whole zone's edges move, against the mean potential, when the coupling is turned on.", "check_against_measurements": {"summary": "The valence offsets were compared with published measurements on 103 pairs, whatever face was measured, and the conduction offsets on 40, many of them derived from measured gaps. They were 0.91 and 0.93 eV off (root mean square). Half of the valence offsets were within 0.38 eV, but 19 missed by over 1 eV, and the worst by 3.9 eV. Sorted afterwards, those with a face that is said to be made neutral by a partly filled plane, or with a warning of a field, did no better than predicting no change, and those with a gap of over 6 eV were about 1.2 eV off. The work and the dipole are unchecked. About a fifth of the library was added after this comparison: most of its magnets, ordered alloys and semimetals, every crystal of over 24 atoms, and those with Pr, Nd or a noble gas.", "properties": {"valence offset": {"bar": "missed, with a mean error in a change of 0.92 eV, against a bar of 0.35 and 1.76 for predicting no change", "least_change_taken_as_resolved": "0.95 eV"}, "conduction offset": {"bar": "missed, with a mean error in a change of 0.70 eV, against a bar of 0.35 and 1.42 for predicting no change", "least_change_taken_as_resolved": "0.95 eV"}}}, "known_limit": "Our DFT code often warns that a k-mesh, which is shifted off Γ, lacks the crystal's symmetry. For 107 bulk crystals with that warning, the HSE06 gaps were within 0.1 eV of VASP's. Its effect on the slabs is untested.", "warnings": ["Nothing tests how far the two crystals would react in time, or whether this interface could be grown. Other faces, endings or oxygen contents can give very different values."], "caution": "Some of these results are doubtful; see the notes after them.", "substrate": {"formula": "Bi2O3", "space_group": "P2_1/c", "lattice_lengths_A": [5.869, 8.058, 7.445], "face": "(11-1)", "cells_in_the_ending": 1, "outer_planes_before_relaxing": "Bi₂O, BiO₃ at 0.6 Å, O at 0.9 Å, BiO at 1.4 Å", "on_the_relaxed_bare_face": "each element's outermost atom lies at a depth of 0.0 Å for O and 0.1 Å for Bi", "hse06_gap_eV": 2.94, "r2scan_rvv10_gap_without_spin_orbit_coupling_eV": 2.6, "spin_orbit_coupling_included": true, "bare_ionisation_energy_eV": 5.7, "bare_electron_affinity_eV": 2.76}, "film": {"formula": "BP", "space_group": "F-43m", "lattice_lengths_A": [4.527, 4.527, 4.527], "face": "(110)", "cells_in_the_ending": 1, "outer_planes_before_relaxing": "BP, BP at 1.6 Å", "on_the_relaxed_bare_face": "each element's outermost atom lies at a depth of 0.0 Å for P and 0.5 Å for B", "note": "The lattice lengths are the unstrained crystal's, and the bare levels the strained film's.", "hse06_gap_eV": 1.95, "r2scan_rvv10_gap_without_spin_orbit_coupling_eV": 1.38, "spin_orbit_coupling_included": false, "bare_ionisation_energy_eV": 6.1, "bare_electron_affinity_eV": 4.15}, "fit": "5 cells of BP(110) on 1 of Bi₂O₃(11-1), with [1-11] along [101], in 72.6 Å² and 240 atoms; the film is strained by +4.9% and −4.5% in the plane and +0.1% along its normal", "values": {"valence_offset_eV": 1.3, "conduction_offset_eV": 0.31, "work_of_separation_J_per_m2": 0.89, "shortest_distance_across_A": 1.42, "interface_dipole_eV": 1.7, "alignment": "staggered (type II), with the lower conduction edge in Bi₂O₃ and the higher valence edge in BP"}, "standard_errors": {}, "definitions": {"valence_offset_eV": "The film's valence edge less the substrate's.", "conduction_offset_eV": "The film's conduction edge less the substrate's.", "work_of_separation_J_per_m2": "The energy to part the interface into two relaxed slabs, with the film still strained.", "shortest_distance_across_A": "The shortest distance between an atom of the substrate and one of the film.", "interface_dipole_eV": "How far joining raises the film's levels against the substrate's, from where a common vacuum level puts them."}, "search": ["the learned potential PET-MAD, with D3's dispersion, relaxed 32 placings, and has a work of separation of 0.94 J/m² for this one", "Bi₂O₃ ends, before relaxing and in one cell of its face, in Bi₂O, BiO₃ at 0.6 Å, O at 0.9 Å, BiO at 1.4 Å", "BP ends, before relaxing and in one cell of its face, in BP, BP at 1.6 Å"], "other_endings": [], "bonding": "shortest distance across 1.42 Å (B–O, the film's atom first); contacts within 1.17 times their covalent radii and 0.7 Å of both atoms' shortest: B–O 2.8 per nm² at 1.42–1.46 Å, P–Bi 2.8 per nm² at 2.77–2.84 Å", "structure": {"cell_A": [[7.495, 0.0, 0.0], [2.348, 9.688, 0.0], [0.0, 0.0, 57.6]], "symbols": "O Bi Bi O O Bi O O O Bi Bi O O O Bi O O Bi Bi O O Bi Bi O O Bi O O O Bi Bi O O O Bi O O Bi Bi O O Bi Bi O O Bi O O O Bi Bi O O O Bi O O Bi Bi O O Bi Bi O O Bi O O O Bi Bi O O O Bi O O Bi Bi O O Bi Bi O O Bi O O O Bi Bi O O O Bi O O Bi Bi O B P B P B P B P B P B P B P B P B P B P B P B P B P B P B P B P B P B P B P B P B P B P B P B P B P B P B P B P B P B P B P B P B P B P B P B P B P B P B P B P B P B P B P B P B P B P B P B P B P B P B P B P B P B P B P B P B P B P B P B P B P B P B P B P B P B P B P B P B P B P", "substrate_atoms": 100, "positions_from_the_learned_potential_A": [[6.53, 2.75, 6.84], [0.9, 1.67, 6.9], [5.16, 0.44, 6.99], [4.87, 5.38, 7.16], [7.0, 8.15, 7.54], [2.73, 4.81, 7.52], [9.75, 9.61, 7.43], [3.08, 1.12, 7.6], [8.0, 5.16, 8.2], [4.79, 7.59, 8.06], [6.09, 4.13, 8.37], [2.82, 6.53, 8.65], [5.37, 1.02, 9.04], [0.92, 1.92, 9.08], [8.02, 7.04, 9.26], [3.4, 3.73, 9.22], [5.86, 6.51, 9.56], [3.16, 1.48, 9.68], [7.3, 0.21, 9.88], [4.52, 9.04, 9.93], [8.63, 5.82, 11.21], [3.37, 4.88, 11.24], [7.57, 3.62, 11.4], [7.24, 8.4, 11.55], [7.09, 1.45, 11.74], [5.03, 7.83, 11.79], [2.32, 3.14, 11.82], [5.35, 4.07, 12.05], [2.78, 8.27, 12.48], [4.73, 0.96, 12.63], [8.36, 7.2, 12.89], [5.17, 9.57, 13.04], [7.74, 4.09, 13.47], [3.28, 5.01, 13.7], [0.57, 0.33, 13.74], [6.0, 6.71, 13.79], [8.2, 9.43, 13.99], [5.49, 4.56, 14.15], [2.16, 3.3, 14.3], [4.52, 2.28, 14.41], [3.43, 8.86, 15.59], [5.79, 7.85, 15.69], [2.45, 6.58, 15.85], [7.24, 1.71, 16.01], [1.94, 4.43, 16.21], [5.03, 1.13, 16.26], [4.67, 6.13, 16.3], [7.7, 7.05, 16.53], [2.78, 1.57, 16.95], [7.08, 3.95, 17.1], [0.87, 0.5, 17.37], [5.17, 2.87, 17.52], [2.6, 7.08, 17.94], [5.63, 8.0, 18.17], [2.92, 3.32, 18.21], [6.0, 0.01, 18.26], [0.71, 2.73, 18.46], [7.84, 7.55, 18.62], [4.5, 6.28, 18.78], [6.86, 5.27, 18.88], [3.43, 2.16, 20.06], [5.79, 1.15, 20.17], [4.8, 9.57, 20.32], [2.09, 4.7, 20.48], [4.29, 7.42, 20.68], [7.38, 4.11, 20.73], [7.01, 9.12, 20.77], [0.2, 0.35, 21.0], [5.12, 4.56, 21.43], [1.93, 6.93, 21.58], [3.22, 3.48, 21.84], [7.52, 5.86, 21.99], [2.6, 0.37, 22.42], [5.63, 1.3, 22.65], [5.27, 6.3, 22.68], [0.89, 2.99, 22.65], [3.06, 5.76, 22.99], [0.39, 0.83, 23.11], [6.88, 9.27, 23.25], [9.18, 8.28, 23.3], [5.83, 5.2, 24.56], [8.1, 4.25, 24.47], [4.62, 2.77, 24.69], [4.45, 7.79, 25.58], [4.46, 0.68, 25.2], [2.25, 7.12, 25.21], [6.91, 2.55, 25.0], [2.39, 3.07, 25.45], [7.5, 7.51, 26.18], [4.22, 9.55, 26.96], [5.6, 6.19, 26.6], [2.22, 9.11, 26.11], [4.87, 3.27, 26.8], [7.91, 4.42, 26.86], [7.84, 9.32, 27.15], [3.31, 5.66, 26.68], [5.24, 8.12, 28.31], [2.65, 3.86, 27.41], [6.88, 2.62, 27.23], [0.34, 0.13, 28.54], [5.9, 5.76, 50.27], [5.18, 7.5, 50.76], [5.65, 8.5, 49.04], [5.12, 4.58, 49.02], [5.7, 5.6, 47.41], [5.09, 7.52, 47.42], [5.66, 8.5, 45.81], [5.13, 4.61, 45.81], [5.7, 5.59, 44.21], [5.08, 7.52, 44.21], [5.66, 8.5, 42.61], [5.13, 4.61, 42.61], [5.7, 5.59, 41.01], [5.08, 7.52, 41.01], [5.66, 8.5, 39.41], [5.13, 4.61, 39.41], [5.7, 5.59, 37.81], [5.08, 7.52, 37.81], [5.66, 8.5, 36.21], [5.13, 4.61, 36.21], [5.7, 5.6, 34.61], [5.08, 7.52, 34.58], [5.65, 8.5, 32.96], [5.13, 4.62, 33.01], [5.69, 5.62, 31.39], [5.07, 7.53, 31.31], [5.65, 8.54, 29.65], [5.2, 4.6, 29.71], [3.46, 1.89, 50.27], [2.74, 3.63, 50.76], [3.21, 4.62, 49.04], [2.69, 0.7, 49.02], [3.26, 1.72, 47.41], [2.65, 3.64, 47.42], [3.22, 4.63, 45.81], [2.69, 0.74, 45.81], [3.26, 1.72, 44.21], [2.64, 3.64, 44.21], [3.22, 4.63, 42.61], [2.69, 0.74, 42.61], [3.26, 1.72, 41.01], [2.64, 3.64, 41.01], [3.22, 4.63, 39.41], [2.69, 0.74, 39.41], [3.26, 1.72, 37.81], [2.64, 3.64, 37.81], [3.22, 4.63, 36.21], [2.69, 0.74, 36.21], [3.26, 1.72, 34.61], [2.64, 3.64, 34.62], [3.22, 4.64, 33.03], [2.69, 0.73, 33.0], [3.26, 1.72, 31.41], [2.65, 3.62, 31.43], [3.38, 4.79, 30.14], [2.79, 0.79, 29.77], [3.37, 7.7, 50.27], [2.65, 9.44, 50.76], [0.78, 0.75, 49.04], [2.6, 6.52, 49.02], [3.17, 7.53, 47.41], [2.56, 9.46, 47.42], [0.78, 0.75, 45.81], [2.6, 6.55, 45.81], [3.17, 7.53, 44.21], [2.55, 9.46, 44.21], [0.78, 0.75, 42.61], [2.6, 6.55, 42.61], [3.17, 7.53, 41.01], [2.55, 9.46, 41.01], [0.78, 0.75, 39.41], [2.6, 6.55, 39.41], [3.17, 7.53, 37.81], [2.55, 9.46, 37.81], [0.78, 0.75, 36.21], [2.6, 6.55, 36.21], [3.17, 7.53, 34.61], [2.55, 9.46, 34.6], [0.78, 0.75, 33.0], [2.6, 6.56, 33.01], [3.16, 7.54, 31.4], [2.57, 9.45, 31.39], [0.83, 0.69, 29.75], [2.67, 6.52, 29.7], [0.94, 3.83, 50.27], [7.71, 5.56, 50.76], [8.18, 6.56, 49.04], [7.65, 2.64, 49.02], [8.23, 3.66, 47.41], [7.61, 5.58, 47.42], [8.19, 6.56, 45.81], [7.66, 2.67, 45.81], [8.23, 3.66, 44.21], [7.61, 5.58, 44.21], [8.19, 6.56, 42.61], [7.66, 2.67, 42.61], [8.23, 3.66, 41.01], [7.61, 5.58, 41.01], [8.19, 6.56, 39.41], [7.66, 2.67, 39.41], [8.23, 3.66, 37.81], [7.61, 5.58, 37.81], [8.19, 6.56, 36.21], [7.66, 2.67, 36.21], [8.23, 3.66, 34.62], [7.61, 5.58, 34.62], [8.18, 6.57, 33.03], [7.66, 2.67, 33.03], [8.24, 3.68, 31.45], [7.6, 5.55, 31.42], [8.38, 6.7, 30.15], [7.71, 2.64, 29.88], [8.34, 9.64, 50.27], [5.27, 1.69, 50.76], [5.74, 2.69, 49.04], [7.56, 8.45, 49.02], [8.14, 9.47, 47.41], [5.18, 1.71, 47.42], [5.75, 2.69, 45.81], [7.57, 8.49, 45.81], [8.14, 9.47, 44.21], [5.17, 1.7, 44.21], [5.75, 2.69, 42.61], [7.57, 8.49, 42.61], [8.14, 9.47, 41.01], [5.17, 1.7, 41.01], [5.75, 2.69, 39.41], [7.57, 8.49, 39.41], [8.14, 9.47, 37.81], [5.17, 1.7, 37.81], [5.75, 2.69, 36.21], [7.57, 8.49, 36.21], [8.14, 9.47, 34.61], [5.17, 1.7, 34.61], [5.75, 2.69, 33.03], [7.56, 8.49, 33.0], [8.16, 9.47, 31.4], [5.15, 1.67, 31.43], [5.88, 2.87, 30.19], [7.61, 8.41, 29.82]], "relaxed_positions_A": [[6.53, 2.75, 6.84], [0.9, 1.67, 6.9], [5.16, 0.44, 6.99], [4.87, 5.38, 7.16], [7.0, 8.15, 7.54], [2.73, 4.81, 7.52], [9.75, 9.61, 7.43], [3.08, 1.12, 7.6], [8.0, 5.16, 8.2], [4.79, 7.59, 8.06], [6.09, 4.13, 8.37], [2.82, 6.53, 8.65], [5.37, 1.02, 9.04], [0.92, 1.92, 9.08], [8.02, 7.04, 9.26], [3.4, 3.73, 9.22], [5.86, 6.51, 9.56], [3.16, 1.48, 9.68], [7.3, 0.21, 9.88], [4.52, 9.04, 9.93], [8.63, 5.82, 11.21], [3.37, 4.88, 11.24], [7.57, 3.62, 11.4], [7.24, 8.4, 11.55], [7.09, 1.45, 11.74], [5.03, 7.83, 11.79], [2.32, 3.14, 11.82], [5.35, 4.07, 12.05], [2.78, 8.27, 12.48], [4.73, 0.96, 12.63], [8.36, 7.2, 12.89], [5.17, 9.57, 13.04], [7.74, 4.09, 13.47], [3.28, 5.01, 13.7], [0.57, 0.33, 13.74], [6.0, 6.71, 13.79], [8.2, 9.43, 13.99], [5.49, 4.56, 14.15], [2.16, 3.3, 14.3], [4.52, 2.28, 14.41], [3.43, 8.86, 15.59], [5.79, 7.85, 15.69], [2.45, 6.58, 15.85], [7.24, 1.71, 16.01], [1.94, 4.43, 16.21], [5.03, 1.13, 16.26], [4.67, 6.13, 16.3], [7.7, 7.05, 16.53], [2.78, 1.57, 16.95], [7.08, 3.95, 17.1], [0.87, 0.5, 17.37], [5.17, 2.87, 17.52], [2.6, 7.08, 17.94], [5.63, 8.0, 18.17], [2.92, 3.32, 18.21], [6.0, 0.01, 18.26], [0.71, 2.73, 18.46], [7.84, 7.55, 18.62], [4.5, 6.28, 18.78], [6.86, 5.27, 18.88], [3.43, 2.16, 20.06], [5.79, 1.15, 20.17], [4.8, 9.57, 20.32], [2.09, 4.7, 20.48], [4.29, 7.42, 20.68], [7.38, 4.11, 20.73], [7.01, 9.12, 20.77], [0.2, 0.35, 21.0], [5.12, 4.56, 21.43], [1.93, 6.93, 21.58], [3.22, 3.48, 21.84], [7.52, 5.86, 21.99], [2.6, 0.37, 22.42], [5.63, 1.3, 22.65], [5.27, 6.3, 22.68], [0.88, 2.98, 22.65], [3.06, 5.74, 22.97], [0.37, 0.83, 23.12], [6.86, 9.28, 23.27], [9.22, 8.27, 23.29], [5.87, 5.22, 24.55], [8.1, 4.24, 24.47], [4.58, 2.78, 24.71], [4.46, 7.78, 25.54], [4.39, 0.71, 25.16], [2.25, 7.11, 25.21], [6.89, 2.56, 24.99], [2.35, 3.01, 25.5], [7.51, 7.5, 26.21], [4.23, 9.54, 26.94], [5.6, 6.19, 26.57], [2.23, 9.05, 26.17], [4.86, 3.3, 26.8], [7.88, 4.4, 26.85], [7.85, 9.29, 27.24], [3.3, 5.63, 26.63], [5.25, 8.15, 28.32], [2.62, 3.87, 27.43], [6.85, 2.61, 27.2], [0.37, 0.25, 28.53], [5.89, 5.78, 50.33], [5.17, 7.51, 50.82], [5.64, 8.51, 49.1], [5.11, 4.59, 49.07], [5.69, 5.61, 47.46], [5.07, 7.53, 47.48], [5.65, 8.51, 45.87], [5.12, 4.62, 45.87], [5.69, 5.61, 44.27], [5.07, 7.53, 44.27], [5.65, 8.51, 42.67], [5.12, 4.62, 42.67], [5.69, 5.61, 41.07], [5.07, 7.53, 41.07], [5.65, 8.51, 39.47], [5.12, 4.62, 39.47], [5.69, 5.61, 37.86], [5.07, 7.53, 37.86], [5.65, 8.51, 36.26], [5.12, 4.62, 36.26], [5.69, 5.61, 34.66], [5.08, 7.54, 34.64], [5.65, 8.52, 33.01], [5.12, 4.63, 33.06], [5.69, 5.64, 31.46], [5.07, 7.54, 31.35], [5.65, 8.55, 29.66], [5.21, 4.61, 29.75], [3.45, 1.9, 50.33], [2.73, 3.64, 50.82], [3.2, 4.64, 49.1], [2.67, 0.72, 49.07], [3.25, 1.73, 47.46], [2.64, 3.66, 47.48], [3.21, 4.64, 45.87], [2.68, 0.75, 45.87], [3.25, 1.73, 44.27], [2.63, 3.66, 44.27], [3.21, 4.64, 42.67], [2.68, 0.75, 42.67], [3.25, 1.73, 41.07], [2.63, 3.66, 41.07], [3.21, 4.64, 39.47], [2.68, 0.75, 39.47], [3.25, 1.73, 37.86], [2.63, 3.66, 37.86], [3.21, 4.64, 36.26], [2.68, 0.75, 36.26], [3.25, 1.72, 34.66], [2.63, 3.65, 34.67], [3.22, 4.65, 33.09], [2.68, 0.75, 33.05], [3.27, 1.72, 31.46], [2.65, 3.62, 31.49], [3.39, 4.81, 30.22], [2.82, 0.82, 29.79], [3.36, 7.71, 50.33], [2.64, 9.45, 50.82], [0.77, 0.76, 49.1], [2.58, 6.53, 49.07], [3.16, 7.55, 47.46], [2.55, 9.47, 47.48], [0.77, 0.76, 45.87], [2.59, 6.56, 45.87], [3.16, 7.55, 44.27], [2.54, 9.47, 44.27], [0.77, 0.76, 42.67], [2.59, 6.56, 42.67], [3.16, 7.55, 41.07], [2.54, 9.47, 41.07], [0.77, 0.76, 39.47], [2.59, 6.56, 39.47], [3.16, 7.55, 37.86], [2.54, 9.47, 37.86], [0.77, 0.76, 36.26], [2.59, 6.56, 36.26], [3.17, 7.55, 34.66], [2.54, 9.47, 34.65], [0.78, 0.75, 33.05], [2.59, 6.57, 33.05], [3.17, 7.56, 31.45], [2.58, 9.46, 31.41], [0.85, 0.74, 29.77], [2.69, 6.54, 29.71], [0.92, 3.84, 50.33], [7.7, 5.58, 50.82], [8.17, 6.58, 49.1], [7.64, 2.65, 49.07], [8.22, 3.67, 47.46], [7.6, 5.6, 47.48], [8.18, 6.58, 45.87], [7.65, 2.69, 45.87], [8.22, 3.67, 44.27], [7.6, 5.59, 44.27], [8.18, 6.58, 42.67], [7.65, 2.69, 42.67], [8.22, 3.67, 41.07], [7.6, 5.59, 41.07], [8.18, 6.58, 39.47], [7.65, 2.69, 39.47], [8.22, 3.67, 37.86], [7.6, 5.59, 37.86], [8.18, 6.58, 36.26], [7.65, 2.69, 36.26], [8.22, 3.67, 34.68], [7.6, 5.6, 34.67], [8.18, 6.59, 33.09], [7.66, 2.68, 33.08], [8.24, 3.69, 31.52], [7.6, 5.56, 31.49], [8.4, 6.68, 30.22], [7.74, 2.68, 29.9], [8.33, 9.65, 50.33], [5.26, 1.7, 50.82], [5.73, 2.7, 49.1], [7.55, 8.47, 49.07], [8.13, 9.48, 47.46], [5.16, 1.72, 47.48], [5.74, 2.7, 45.87], [7.56, 8.5, 45.87], [8.13, 9.48, 44.27], [5.16, 1.72, 44.27], [5.74, 2.7, 42.67], [7.56, 8.5, 42.67], [8.13, 9.48, 41.07], [5.16, 1.72, 41.07], [5.74, 2.7, 39.47], [7.56, 8.5, 39.47], [8.13, 9.48, 37.86], [5.16, 1.72, 37.86], [5.74, 2.7, 36.26], [7.56, 8.5, 36.26], [8.13, 9.48, 34.66], [5.16, 1.72, 34.67], [5.76, 2.71, 33.08], [7.56, 8.5, 33.04], [8.17, 9.47, 31.44], [5.16, 1.68, 31.49], [5.91, 2.89, 30.26], [7.62, 8.4, 29.85]], "largest_force_eV_per_A": 0.08}, "notes_on_the_results": {"warnings": ["Alone, the slab of BP has states deep in its gap, as a face that isn't fully reconstructed does. Its bare levels, the dipole and the work may therefore be far from a real surface's, and so may the line-up where the crystals hardly bond.", "The joined cell has rearranged, moving an atom of O in Bi₂O₃ by 2.0 Å, and another search could end elsewhere.", "The comparison with measurements had no search of the whole zone, and took every spin–orbit shift from r²SCAN, so it doesn't test how the edges of Bi₂O₃ are found here."]}, "run_times": ["structure search with the learned potential PET-MAD and D3 (240 atoms): 859 s on 16 vCPUs (AMD EPYC).", "r²SCAN+rVV10 potentials and edges of a bulk crystal in our DFT code, 2 runs (2 to 20 atoms): 6 to 8 s each on 16 vCPUs (AMD EPYC, Intel Xeon).", "HSE06 band edges of a bulk crystal in our DFT code (20 atoms): 19 s on 60 vCPUs (Intel Xeon).", "HSE06 band edges of a bulk crystal in our DFT code (2 atoms): 7 s on 16 vCPUs (Intel Xeon).", "r²SCAN+rVV10 relaxation of a slab in our DFT code, 3 runs (100 to 240 atoms): 56 to 887 s each on 16 vCPUs (AMD EPYC).", "r²SCAN+rVV10 single point of a slab in our DFT code, 3 runs (100 to 240 atoms): 63 to 238 s each on 16 vCPUs (AMD EPYC, Intel Xeon).", "HSE06 band edges of Bi₂O₃, at listed points and over the zone, in our DFT code (20 atoms): 18 s on 16 vCPUs (AMD EPYC).", "HSE06 band edges of Bi₂O₃ over the zone, without and with spin–orbit coupling, each started from r²SCAN, in our DFT code (20 atoms): 169 s on 16 vCPUs (Intel Xeon).", "HSE06 band edges of BP, at listed points and over the zone, in our DFT code (2 atoms): 7 s on 16 vCPUs (AMD EPYC)."]}